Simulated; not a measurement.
{"series": "Pairs of Ag on a site of Zn with a defect on a site of Zn in zinc-blende ZnS, at the charge -1", "what_changes": "the partner", "about": "These values are gathered from the members' own records, and the series may have further members that aren't given here. A pair of members is compared in the methods that have both. The methods disagree on it if two put it in opposite orders, each by more than any stated margin, and it's otherwise too close to tell if one is within that margin. Signs are counted likewise. A percentage is null where the mean size is within the margin. Agreement between methods doesn't show that they're right.", "quantities": [{"quantity": "the relaxation volume with the Fermi level tied to the valence band's edge, in Å³", "methods_and_checks": ["Plane-wave PAW DFT, from supercells' stresses, with each method on its own lattice. Against measurements, and as a share of their mean size, HSE06 missed the volumes of 12 dopants in Si, Ge, GaAs and diamond by 20% on average, the pressure shifts of 16 levels in Si, Ge, GaAs and InP by 19%, and the traceless dipoles of 6 defects in Si and diamond by 26%, with every clear sign right. Most of those levels' shifts are largely the band's own. No other host was checked, and so no oxide or nitride."], "members": [{"member": "Na on a site of Zn", "HSE06": 18.6, "DD-r²SCAN": 18.2, "r²SCAN": 18.1}, {"member": "a vacancy of Zn", "HSE06": 4.9, "DD-r²SCAN": 1.9, "HSEsol": 1.4}], "agreement": {"margin": 0.7, "all methods": {"on_each_member's_sign": {"agree": 2, "disagree": 0}, "on_each_pair's_order": {"agree": 1, "disagree": 0}}, "DD-r²SCAN against HSE06": {"on_each_member's_sign": {"agree": 2, "disagree": 0}, "on_each_pair's_order": {"agree": 1, "disagree": 0}, "mean_difference": -1.7, "mean_absolute_difference_as_percent_of_the_mean_size": 14.5, "mean_absolute_difference_in_changes_between_members_as_percent_of_their_mean_size": 19.0}}}]}